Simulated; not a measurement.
{"series": "Ordered monolayers: R = biphenyl-4-yl; bare rutile SnO₂(110); 3.11 molecules per nm²", "what_changes": "the head", "about": "These values are gathered from the members' own records, and the series may have further members that aren't given here. A pair of members is compared in the methods that have both. The methods disagree on it if two put it in opposite orders, each by more than any stated margin, and it's otherwise too close to tell if one is within that margin. Signs are counted likewise. A percentage is null where the mean size is within the margin. Agreement between methods doesn't show that they're right.", "quantities": [{"quantity": "the energy of the equation, per molecule, in eV", "methods_and_checks": ["Plane-wave PAW DFT in VASP 6.6.1, at 0 K with no vibrations. rev-vdW-DF2 relaxed the structures, and r²SCAN+rVV10, optB88-vdW and BEEF-vdW are single points on those. These calculations missed our marks against measured monolayers, as their changes of work function are off by 69 to 87%, mostly too negative, and their energies are unchecked. A second, harder search of 55 random layers found a packing over 0.1 eV lower for 3 of them, by up to 0.3 eV (16%). It moved their changes of work function, which depend strongly on the packing, by about 0.14 eV (12%) on average, and by up to 1.6 eV."], "members": [{"member": "R–COOH → RCOO* + H*", "rev-vdW-DF2": -2.79, "r²SCAN+rVV10": -3.18, "optB88-vdW": -3.13, "BEEF-vdW": -2.41}, {"member": "R–PO(OH)₂ → RPO₃H* + H*", "note": "A proton has passed between the cell's heads, which hold 0 and 2 acidic H, so the equation gives only their average form.", "rev-vdW-DF2": -3.81, "r²SCAN+rVV10": -4.3, "optB88-vdW": -4.19, "BEEF-vdW": -3.22}, {"member": "R–SH → RS* + H*", "rev-vdW-DF2": -2.34, "r²SCAN+rVV10": -2.59, "optB88-vdW": -2.65, "BEEF-vdW": -1.84}], "agreement": {"margin": 0.1, "all methods": {"on_each_member's_sign": {"agree": 3, "disagree": 0}, "on_each_pair's_order": {"agree": 3, "disagree": 0}}, "r²SCAN+rVV10 against rev-vdW-DF2": {"on_each_member's_sign": {"agree": 3, "disagree": 0}, "on_each_pair's_order": {"agree": 3, "disagree": 0}, "mean_difference": -0.377, "mean_absolute_difference_as_percent_of_the_mean_size": 12.6, "mean_absolute_difference_in_changes_between_members_as_percent_of_their_mean_size": 16.3}, "optB88-vdW against rev-vdW-DF2": {"on_each_member's_sign": {"agree": 3, "disagree": 0}, "on_each_pair's_order": {"agree": 3, "disagree": 0}, "mean_difference": -0.343, "mean_absolute_difference_as_percent_of_the_mean_size": 11.5, "mean_absolute_difference_in_changes_between_members_as_percent_of_their_mean_size": 4.8}, "BEEF-vdW against rev-vdW-DF2": {"on_each_member's_sign": {"agree": 3, "disagree": 0}, "on_each_pair's_order": {"agree": 3, "disagree": 0}, "mean_difference": 0.49, "mean_absolute_difference_as_percent_of_the_mean_size": 16.4, "mean_absolute_difference_in_changes_between_members_as_percent_of_their_mean_size": 14.3}}}, {"quantity": "the change of work function, in eV", "methods_and_checks": ["Plane-wave PAW DFT in VASP 6.6.1, at 0 K with no vibrations. rev-vdW-DF2 relaxed the structures, and r²SCAN+rVV10, optB88-vdW and BEEF-vdW are single points on those. These calculations missed our marks against measured monolayers, as their changes of work function are off by 69 to 87%, mostly too negative, and their energies are unchecked. A second, harder search of 55 random layers found a packing over 0.1 eV lower for 3 of them, by up to 0.3 eV (16%). It moved their changes of work function, which depend strongly on the packing, by about 0.14 eV (12%) on average, and by up to 1.6 eV."], "members": [{"member": "R–COOH → RCOO* + H*", "rev-vdW-DF2": -2.11, "r²SCAN+rVV10": -2.18, "optB88-vdW": -2.12, "BEEF-vdW": -2.05}, {"member": "R–PO(OH)₂ → RPO₃H* + H*", "note": "A proton has passed between the cell's heads, which hold 0 and 2 acidic H, so the equation gives only their average form.", "rev-vdW-DF2": -1.85, "r²SCAN+rVV10": -1.9, "optB88-vdW": -1.86, "BEEF-vdW": -1.79}, {"member": "R–SH → RS* + H*", "rev-vdW-DF2": -1.32, "r²SCAN+rVV10": -1.21, "optB88-vdW": -1.34, "BEEF-vdW": -1.22}], "agreement": {"margin": 0.3, "all methods": {"on_each_member's_sign": {"agree": 3, "disagree": 0}, "on_each_pair's_order": {"agree": 2, "disagree": 0, "too_close_to_tell": 1}}, "r²SCAN+rVV10 against rev-vdW-DF2": {"on_each_member's_sign": {"agree": 3, "disagree": 0}, "on_each_pair's_order": {"agree": 2, "disagree": 0, "too_close_to_tell": 1}, "mean_difference": -0.00333, "mean_absolute_difference_as_percent_of_the_mean_size": 4.4, "mean_absolute_difference_in_changes_between_members_as_percent_of_their_mean_size": 22.8}, "optB88-vdW against rev-vdW-DF2": {"on_each_member's_sign": {"agree": 3, "disagree": 0}, "on_each_pair's_order": {"agree": 2, "disagree": 0, "too_close_to_tell": 1}, "mean_difference": -0.0133, "mean_absolute_difference_as_percent_of_the_mean_size": 0.8, "mean_absolute_difference_in_changes_between_members_as_percent_of_their_mean_size": 1.3}, "BEEF-vdW against rev-vdW-DF2": {"on_each_member's_sign": {"agree": 3, "disagree": 0}, "on_each_pair's_order": {"agree": 2, "disagree": 0, "too_close_to_tell": 1}, "mean_difference": 0.0733, "mean_absolute_difference_as_percent_of_the_mean_size": 4.2, "mean_absolute_difference_in_changes_between_members_as_percent_of_their_mean_size": 5.1}}}]}